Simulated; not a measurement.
{"formula": "Al2GeO4", "space_group": "Ama2", "property": "Raman spectrum", "method": {"name": "harmonic modes at Γ, from force constants, Born charges and Raman tensors by perturbation theory in r²SCAN, with Placzek's formula for a powder's areas at 532 nm and 300 K, off resonance", "program": "The DFT code, with our own scripts for the modes, their symmetries and their areas", "known_error": "In our tests on 40 insulators, half of 110 measured Raman lines were met within 1.4%, and nine in ten within 7%; the line of largest area was the one that is measured strongest in 8 of 10 crystals (whose spectra we took from memory), and no efficiency was set against a measured one."}, "notes": ["Strongest means of largest area. Widths aren't calculated, and a narrow line may stand taller.", "Only a few kinds of bond are examined in naming a mode's motion, so it may also stretch others.", "Stability away from Γ wasn't calculated.", "The remaining notes are on the crystal's structure and ground state.", "The gap in r²SCAN is typically 20 to 30% too narrow, by our tests."], "values": {"lines_allowed_by_symmetry": 39, "strongest_line_cm-1": 137, "strongest_line_percent_of_area": 31, "strongest_line_efficiency_1e-9_per_cm_per_sr": 71, "total_efficiency_1e-9_per_cm_per_sr": 230, "lines": [{"frequency_cm-1": 65, "symmetry": "B1", "area_percent_of_strongest": "<1", "kinetic_energy_and_motion": "O 54%, Al 38%"}, {"frequency_cm-1": 124, "symmetry": "B2", "area_percent_of_strongest": 29, "kinetic_energy_and_motion": "Ge 57%, O 38%"}, {"frequency_cm-1": 137, "symmetry": "A1", "area_percent_of_strongest": 100, "kinetic_energy_and_motion": "Ge 68%, O 30%"}, {"frequency_cm-1": 145, "symmetry": "A2", "area_percent_of_strongest": "<1", "kinetic_energy_and_motion": "O 78%, Al 22%"}, {"frequency_cm-1": 161, "symmetry": "B2", "area_percent_of_strongest": 3, "kinetic_energy_and_motion": "O 56%, Ge 30%"}, {"frequency_cm-1": 174, "symmetry": "A2", "area_percent_of_strongest": 42, "kinetic_energy_and_motion": "Ge 91%"}, {"frequency_cm-1": 177, "symmetry": "B1", "area_percent_of_strongest": 15, "kinetic_energy_and_motion": "O 60%, Ge 35%"}, {"frequency_cm-1": 208, "symmetry": "A1", "area_percent_of_strongest": 2, "kinetic_energy_and_motion": "Ge 48%, O 47%"}, {"frequency_cm-1": 217, "symmetry": "A2", "area_percent_of_strongest": "<1", "kinetic_energy_and_motion": "O 79%, Al 19%"}, {"frequency_cm-1": 230, "symmetry": "B2", "area_percent_of_strongest": 2, "kinetic_energy_and_motion": "Ge 42%, O 35%, Al 23%"}, {"frequency_cm-1": 271, "symmetry": "A1", "area_percent_of_strongest": 14, "kinetic_energy_and_motion": "O 60%, Ge 21%, Al 19%"}, {"frequency_cm-1": 289, "symmetry": "A2", "area_percent_of_strongest": "<1", "kinetic_energy_and_motion": "Al 70%, O 28%"}, {"frequency_cm-1": 301, "symmetry": "B1", "area_percent_of_strongest": 5, "kinetic_energy_and_motion": "O 46%, Al 37%, Ge 17%"}, {"frequency_cm-1": 325, "symmetry": "A1", "area_percent_of_strongest": "<1", "kinetic_energy_and_motion": "O 93%"}, {"frequency_cm-1": 330, "symmetry": "B2", "area_percent_of_strongest": "<1", "kinetic_energy_and_motion": "O 60%, Al 29%"}, {"frequency_cm-1": 331, "symmetry": "A2", "area_percent_of_strongest": "<1", "kinetic_energy_and_motion": "O 66%, Al 34%"}, {"frequency_cm-1": 349, "symmetry": "B1", "area_percent_of_strongest": "<1", "kinetic_energy_and_motion": "O 71%, Al 28%"}, {"frequency_cm-1": 373, "symmetry": "B2", "area_percent_of_strongest": "<1", "kinetic_energy_and_motion": "O 88%"}, {"frequency_cm-1": 387, "symmetry": "A1", "area_percent_of_strongest": 58, "kinetic_energy_and_motion": "O 67%, Al 24%"}, {"frequency_cm-1": 433, "symmetry": "B2", "area_percent_of_strongest": 5, "kinetic_energy_and_motion": "O 59%, Al 34%"}, {"frequency_cm-1": 442, "symmetry": "A1", "area_percent_of_strongest": 4, "kinetic_energy_and_motion": "Al 53%, O 42%"}, {"frequency_cm-1": 451, "symmetry": "B1", "area_percent_of_strongest": 2, "kinetic_energy_and_motion": "Al 57%, O 42%"}, {"frequency_cm-1": 499, "symmetry": "B2", "area_percent_of_strongest": 4, "kinetic_energy_and_motion": "O 71%, Al 17%"}, {"frequency_cm-1": 515, "symmetry": "A2", "area_percent_of_strongest": 4, "kinetic_energy_and_motion": "O 73%, Al 25%"}, {"frequency_cm-1": 544, "symmetry": "A1", "area_percent_of_strongest": 2, "kinetic_energy_and_motion": "O 53%, Al 47%; stretches Al–O"}, {"frequency_cm-1": 577, "symmetry": "B2", "area_percent_of_strongest": "<1", "kinetic_energy_and_motion": "Al 60%, O 39%; stretches Al–O"}, {"frequency_cm-1": 579, "symmetry": "A1", "area_percent_of_strongest": 7, "kinetic_energy_and_motion": "O 81%"}, {"frequency_cm-1": 606, "symmetry": "B1", "area_percent_of_strongest": 1, "kinetic_energy_and_motion": "Al 56%, O 44%; stretches Al–O"}, {"frequency_cm-1": 640, "symmetry": "A2", "area_percent_of_strongest": 5, "kinetic_energy_and_motion": "Al 81%, O 19%; stretches Al–O"}, {"frequency_cm-1": 654, "symmetry": "A1", "area_percent_of_strongest": 5, "kinetic_energy_and_motion": "Al 80%, O 20%; stretches Al–O"}, {"frequency_cm-1": 695, "symmetry": "B2", "area_percent_of_strongest": 2, "kinetic_energy_and_motion": "O 70%, Al 30%; stretches Al–O"}, {"frequency_cm-1": 724, "symmetry": "B1", "area_percent_of_strongest": "<1", "kinetic_energy_and_motion": "O 87%; stretches Al–O"}, {"frequency_cm-1": 741, "symmetry": "A2", "area_percent_of_strongest": 1, "kinetic_energy_and_motion": "O 72%, Al 28%; stretches Al–O"}, {"frequency_cm-1": 747, "symmetry": "B1", "area_percent_of_strongest": 1, "kinetic_energy_and_motion": "O 84%, Al 16%; stretches Al–O"}, {"frequency_cm-1": 770, "symmetry": "A1", "area_percent_of_strongest": 1, "kinetic_energy_and_motion": "O 74%, Al 26%; stretches Al–O"}, {"frequency_cm-1": 786, "symmetry": "B2", "area_percent_of_strongest": "<1", "kinetic_energy_and_motion": "O 71%, Al 29%; stretches Al–O"}, {"frequency_cm-1": 795, "symmetry": "A2", "area_percent_of_strongest": "<1", "kinetic_energy_and_motion": "O 80%, Al 19%; stretches Al–O"}, {"frequency_cm-1": 1012, "symmetry": "B1", "area_percent_of_strongest": "<1", "kinetic_energy_and_motion": "O 80%, Al 20%; stretches Al–O"}, {"frequency_cm-1": 1022, "symmetry": "B2", "area_percent_of_strongest": "<1", "kinetic_energy_and_motion": "O 80%, Al 20%; stretches Al–O"}], "optical_modes_by_where_symmetry_allows_them": {"Raman": "9A2", "Raman and infrared": "10A1 + 9B1 + 11B2"}, "mean_electronic_permittivity": 3.11}, "structure": {"cell": {"a": 8.102, "b": 9.571, "c": 4.963}, "sites": [["Al", "8c", 0.0522, 0.1677, 0], ["Ge", "4b", 0.25, 0.0825, 0.4914], ["O", "4a", 0, 0, 0.0708], ["O", "4b", 0.25, 0.1882, 0.1622], ["O", "8c", 0.0763, 0.2042, 0.6511]], "relaxed_in": "r²SCAN", "starting_structure": "a guess, made by putting other elements into another crystal's structure, and relaxing or resizing it with learned potentials"}, "ground_state": {"method": "r²SCAN", "program": "dft", "energy_above_hull_meV_per_atom": 139, "magnetic_order": "none"}, "notes_on_the_results": {"notes": ["In the vibration at 137 cm⁻¹, with the largest move of an atom taken as 0.1 Å, the first-order changes of length include 0.00 to +0.05 Å for Ge–O (1.92 to 1.99 Å long, and changing most at 1.99).", "For the three strongest lines, the sites with at least 15% of the kinetic energy are: Ge (68%) in the A1 line at 137 cm⁻¹; O2 (37%), Al (24%) and O3 (18%) in the A1 line at 387 cm⁻¹; Ge (91%) in the A2 line at 174 cm⁻¹. An element's sites are numbered in the structure's order.", "Polar modes are given at their transverse frequencies, with only the Raman area that is scattered within about 15 cm⁻¹ of those. Their longitudinal and oblique waves scatter at other frequencies, up to 1088 cm⁻¹, and are left out of the lines, the total and the shares."]}, "run_times": {"this_property": ["r²SCAN DFPT Γ-point phonons, permittivity and Born charges with their ground state (14 atoms, 48 k-points, further k-points of its own for the field's response): 27 s on 16 vCPUs (AMD EPYC).", "r²SCAN DFPT Raman tensors and χ⁽²⁾ with their ground state (14 atoms, 32 k-points, 75-point k-mesh for the density and further k-points of its own for the field's response): 35 s on 16 vCPUs (AMD EPYC).", "Together these used 17 vCPU-minutes."]}}